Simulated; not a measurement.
{"material": "Pnma BaCO₃(001) on F-43m GaN(111)A", "family": "junctions of semiconductors and insulators", "design": {"substrate": "GaN F-43m", "film": "BaCO3", "fit": 1}, "method": "One abrupt interface between two stoichiometric slabs in vacuum, at 0 K, with the film strained to the substrate. Indices are on the axes of each space group's standard setting. Each crystal was relaxed beforehand in r²SCAN+rVV10 in VASP. The learned potential PET-MAD ranked its faces and endings, and with D3 chose the arrangement, and but for magnetic metals and some other magnets set the film's thinning and inner displacements and each slab's far face, which DFT holds as they are. r²SCAN+rVV10 in our DFT code (PAW, 480 eV, dipole correction) relaxed up to 6 Å on each side of the interface, and the same atoms of each slab alone, for up to three pairs of endings. The values are those of the pair with the highest work of separation less the cost of its two cuts, which is the potential's less what the bare slabs gain in DFT. Band edges are those of the unstrained bulk crystals in HSE06, plus any spin–orbit shift from r²SCAN in VASP, lined up by the atoms' potentials in each slab's middle, and followed to the interface along any field there.", "check_against_measurements": {"summary": "The valence offsets were compared with published measurements on 103 pairs, whatever face was measured, and the conduction offsets on 40, many of them derived from measured gaps. They were 0.91 and 0.93 eV off (root mean square). Half of the valence offsets were within 0.38 eV, but 19 missed by over 1 eV, and the worst by 3.9 eV. Sorted afterwards, those with a face that is said to be made neutral by a partly filled plane, or with a warning of a field, did no better than predicting no change, and those with a gap of over 6 eV were about 1.2 eV off. The work and the dipole are unchecked. About a fifth of the library was added after this comparison: most of its magnets, ordered alloys and semimetals, every crystal of over 24 atoms, and those with Pr, Nd or a noble gas.", "properties": {"valence offset": {"bar": "missed, with a mean error in a change of 0.92 eV, against a bar of 0.35 and 1.76 for predicting no change", "least_change_taken_as_resolved": "0.95 eV"}, "conduction offset": {"bar": "missed, with a mean error in a change of 0.70 eV, against a bar of 0.35 and 1.42 for predicting no change", "least_change_taken_as_resolved": "0.95 eV"}}}, "known_limit": "Our DFT code often warns that a k-mesh, which is shifted off Γ, lacks the crystal's symmetry. For 107 bulk crystals with that warning, the HSE06 gaps were within 0.1 eV of VASP's. Its effect on the slabs is untested.", "warnings": ["Nothing tests how far the two crystals would react in time, or whether this interface could be grown. Other faces, endings or oxygen contents can give very different values."], "caution": "Some of these results are doubtful; see the notes after them.", "substrate": {"formula": "GaN", "space_group": "F-43m", "lattice_lengths_A": [4.497, 4.497, 4.497], "face": "(111)A", "cells_in_the_ending": 4, "outer_planes_before_relaxing": "Ga₃, N₄ at 0.6 Å, Ga₄ at 2.6 Å", "on_the_relaxed_bare_face": "each element's outermost atom lies at a depth of 0.0 Å for Ga and 0.3 Å for N", "hse06_gap_eV": 3.0, "r2scan_rvv10_gap_without_spin_orbit_coupling_eV": 2.14, "spin_orbit_coupling_included": true, "bare_ionisation_energy_eV": 5.45, "bare_electron_affinity_eV": 2.45}, "film": {"formula": "BaCO3", "space_group": "Pnma", "lattice_lengths_A": [6.271, 5.323, 8.919], "face": "(001)", "cells_in_the_ending": 1, "outer_planes_before_relaxing": "BaO, O₂ at 0.9 Å, C₂ at 1.5 Å, O₂ at 2.1 Å", "on_the_relaxed_bare_face": "each element's outermost atom lies at a depth of 0.0 Å for O, 0.2 Å for Ba and 1.3 Å for C", "note": "The lattice lengths are the unstrained crystal's, and the bare levels the strained film's.", "hse06_gap_eV": 6.26, "r2scan_rvv10_gap_without_spin_orbit_coupling_eV": 4.91, "spin_orbit_coupling_included": true, "bare_ionisation_energy_eV": 5.62, "bare_electron_affinity_eV": -0.65}, "fit": "2 cells of BaCO₃(001) on 8 of GaN(111)A, with [100] along [10-1], in 70.0 Å² and 244 atoms; the film is strained by +3.5% and +1.4% in the plane and −2.3% along its normal", "values": {"valence_offset_eV": -1.92, "conduction_offset_eV": 1.34, "work_of_separation_J_per_m2": 1.62, "shortest_distance_across_A": 1.96, "interface_dipole_eV": -1.76, "alignment": "straddling (type I), with the lower conduction edge in GaN and the higher valence edge in GaN"}, "standard_errors": {}, "definitions": {"valence_offset_eV": "The film's valence edge less the substrate's.", "conduction_offset_eV": "The film's conduction edge less the substrate's.", "work_of_separation_J_per_m2": "The energy to part the interface into two relaxed slabs, with the film still strained.", "shortest_distance_across_A": "The shortest distance between an atom of the substrate and one of the film.", "interface_dipole_eV": "How far joining raises the film's levels against the substrate's, from where a common vacuum level puts them."}, "search": ["the learned potential PET-MAD, with D3's dispersion, relaxed 32 placings of 2 pairs of endings, and has a work of separation of 1.64 J/m² for this one", "GaN(111)A is made neutral by a partly filled outer plane, and ends, before relaxing and in 4 cells of its face, in Ga₃, N₄ at 0.6 Å, Ga₄ at 2.6 Å", "BaCO₃ ends, before relaxing and in one cell of its face, in BaO, O₂ at 0.9 Å, C₂ at 1.5 Å, O₂ at 2.1 Å"], "other_endings": ["in the same DFT with GaN ending in N, Ga₄ at 1.9 Å, N₄ at 2.6 Å, which ranks 0.71 J/m² behind: valence offset +1.48 eV, conduction offset +4.74 eV, dipole −0.42 eV and work of separation 0.52 J/m², with a bare ionisation energy of 7.51 eV for GaN and Ba–N nearest across (its joined cell's furthest atom, of N, moved 2.01 Å; less sure, for a field in a slab, states deep in a bare slab's gap, a rearranged joined cell and a rearranged bare slab)"], "bonding": "shortest distance across 1.96 Å (O–Ga, the film's atom first); contacts within 1.17 times their covalent radii and 0.7 Å of both atoms' shortest: O–Ga 5.7 per nm² at 1.96–2.06 Å, Ba–N 8.6 per nm² at 2.54–2.75 Å", "structure": {"cell_A": [[6.359, 0.0, 0.0], [0.0, 11.014, 0.0], [0.0, 0.0, 60.48]], "symbols": "Ga N N N N Ga Ga Ga Ga N N N N Ga Ga Ga Ga N N N N Ga Ga Ga Ga N N N N Ga Ga Ga Ga N N N N Ga Ga Ga Ga N N N N Ga Ga Ga Ga N N N N Ga Ga Ga Ga N N N N Ga Ga Ga Ga N N N N Ga Ga Ga Ga N N N N Ga Ga Ga Ga N N N N Ga Ga Ga Ga N N N N Ga Ga Ga Ga N N N N Ga Ga Ga Ga N N N N Ga Ga Ga Ga N N N N Ga Ga Ga Ga N N N N Ga Ga Ga Ga N N N N Ga Ga Ga Ga N N N N Ga Ga Ga Ba O O O C C O O O Ba Ba O O O C C O O O Ba Ba O O O C C O O O Ba Ba O O O C C O O O Ba Ba O O O C C O O O Ba Ba O O O C C O O O Ba Ba O O O C C O O O Ba Ba O O O C C O O O Ba Ba O O O C C O O O Ba Ba O O O C C O O O Ba", "substrate_atoms": 144, "positions_from_the_learned_potential_A": [[4.8, 2.76, 7.65], [4.77, 2.75, 9.58], [0.0, 11.01, 9.7], [1.59, 2.75, 9.7], [3.18, 11.01, 9.7], [0.03, 3.69, 10.17], [1.59, 0.92, 10.1], [3.16, 3.69, 10.16], [4.77, 0.88, 10.16], [6.35, 3.67, 12.17], [1.59, 0.92, 12.17], [3.19, 3.67, 12.17], [4.77, 0.92, 12.17], [1.59, 4.59, 12.77], [3.18, 1.83, 12.77], [4.77, 4.6, 12.77], [0.01, 1.83, 12.77], [1.59, 4.59, 14.74], [3.18, 1.84, 14.74], [4.77, 4.59, 14.74], [6.36, 1.84, 14.74], [0.0, 0.0, 15.39], [4.77, 2.75, 15.39], [3.18, 0.0, 15.39], [1.59, 2.75, 15.39], [0.0, 0.0, 17.33], [4.77, 2.75, 17.33], [3.18, 0.0, 17.33], [1.59, 2.75, 17.33], [1.59, 0.92, 17.98], [6.36, 3.67, 17.98], [4.77, 0.92, 17.98], [3.18, 3.67, 17.98], [1.59, 0.92, 19.93], [6.36, 3.67, 19.93], [4.77, 0.92, 19.93], [3.18, 3.67, 19.93], [3.18, 1.84, 20.58], [1.59, 4.59, 20.58], [0.0, 1.84, 20.58], [4.77, 4.59, 20.58], [3.18, 1.84, 22.53], [1.59, 4.59, 22.53], [0.0, 1.84, 22.53], [4.77, 4.59, 22.53], [4.77, 2.75, 23.18], [0.0, 0.0, 23.18], [1.59, 2.75, 23.18], [3.18, 0.0, 23.18], [4.77, 2.75, 25.12], [0.0, 0.0, 25.12], [1.59, 2.75, 25.12], [3.18, 0.0, 25.12], [0.0, 3.67, 25.77], [1.59, 0.92, 25.77], [3.18, 3.67, 25.77], [4.77, 0.92, 25.77], [6.34, 3.67, 27.7], [1.58, 0.92, 27.71], [3.16, 3.68, 27.71], [4.76, 0.91, 27.7], [1.58, 4.6, 28.38], [3.17, 1.85, 28.3], [4.73, 4.59, 28.38], [6.33, 1.82, 28.4], [1.51, 4.59, 30.33], [3.17, 1.85, 30.29], [4.69, 4.59, 30.31], [6.31, 1.84, 30.31], [4.79, 2.79, 30.84], [3.24, 10.99, 30.56], [1.51, 2.76, 30.75], [1.62, 8.27, 7.65], [1.59, 8.26, 9.58], [3.18, 5.51, 9.7], [4.77, 8.26, 9.7], [6.36, 5.51, 9.7], [3.21, 9.19, 10.17], [4.77, 6.42, 10.1], [6.33, 9.19, 10.16], [1.59, 6.39, 10.16], [3.18, 9.17, 12.17], [4.77, 6.42, 12.17], [0.01, 9.17, 12.17], [1.59, 6.43, 12.17], [4.77, 10.1, 12.77], [6.36, 7.34, 12.77], [1.59, 10.1, 12.77], [3.19, 7.34, 12.77], [4.77, 10.1, 14.74], [6.36, 7.34, 14.74], [1.59, 10.1, 14.74], [3.18, 7.34, 14.74], [3.18, 5.51, 15.39], [1.59, 8.26, 15.39], [6.36, 5.51, 15.39], [4.77, 8.26, 15.39], [3.18, 5.51, 17.33], [1.59, 8.26, 17.33], [6.36, 5.51, 17.33], [4.77, 8.26, 17.33], [4.77, 6.42, 17.98], [3.18, 9.18, 17.98], [1.59, 6.42, 17.98], [6.36, 9.18, 17.98], [4.77, 6.42, 19.93], [3.18, 9.18, 19.93], [1.59, 6.42, 19.93], [6.36, 9.18, 19.93], [0.0, 7.34, 20.58], [4.77, 10.1, 20.58], [3.18, 7.34, 20.58], [1.59, 10.1, 20.58], [0.0, 7.34, 22.53], [4.77, 10.1, 22.53], [3.18, 7.34, 22.53], [1.59, 10.1, 22.53], [1.59, 8.26, 23.18], [3.18, 5.51, 23.18], [4.77, 8.26, 23.18], [6.36, 5.51, 23.18], [1.59, 8.26, 25.12], [3.18, 5.51, 25.12], [4.77, 8.26, 25.12], [6.36, 5.51, 25.12], [3.18, 9.18, 25.77], [4.77, 6.42, 25.77], [0.0, 9.18, 25.77], [1.59, 6.42, 25.77], [3.19, 9.16, 27.7], [4.77, 6.42, 27.72], [0.01, 9.18, 27.7], [1.6, 6.43, 27.73], [4.8, 10.09, 28.37], [0.0, 7.36, 28.32], [1.6, 10.1, 28.35], [3.2, 7.32, 28.44], [4.83, 10.1, 30.29], [6.36, 7.37, 30.33], [1.66, 10.07, 30.27], [3.22, 7.32, 30.38], [1.66, 8.26, 30.78], [6.27, 5.49, 30.59], [4.73, 8.3, 30.88], [5.92, 10.75, 52.62], [4.98, 2.5, 52.83], [1.46, 3.63, 51.87], [1.43, 1.38, 51.89], [4.77, 2.49, 51.58], [1.52, 2.5, 51.26], [4.71, 3.61, 50.9], [4.69, 1.37, 50.92], [1.68, 2.49, 49.97], [2.66, 10.76, 49.95], [5.75, 2.48, 48.51], [0.4, 10.72, 48.44], [3.48, 9.62, 47.63], [3.87, 0.81, 47.6], [0.48, 10.72, 47.15], [3.66, 10.72, 46.96], [0.29, 9.63, 46.48], [0.69, 0.81, 46.51], [3.6, 10.71, 45.66], [2.58, 2.47, 45.62], [5.84, 10.73, 44.13], [4.81, 2.48, 44.08], [1.76, 3.57, 43.27], [1.37, 1.37, 43.24], [4.75, 2.47, 42.8], [1.57, 2.48, 42.6], [4.95, 3.57, 42.13], [4.54, 1.37, 42.15], [1.63, 2.48, 41.31], [2.66, 10.73, 41.26], [5.76, 2.47, 39.77], [0.42, 10.72, 39.73], [3.48, 9.62, 38.91], [3.87, 0.81, 38.88], [0.48, 10.72, 38.44], [3.66, 10.72, 38.24], [0.29, 9.63, 37.77], [0.69, 0.81, 37.8], [3.55, 10.72, 36.96], [2.57, 2.51, 36.87], [5.74, 10.77, 35.56], [4.55, 2.77, 34.98], [1.56, 3.77, 34.4], [1.1, 1.6, 34.65], [4.56, 2.32, 33.77], [1.42, 2.59, 33.91], [4.73, 3.2, 32.8], [4.46, 1.09, 33.51], [1.64, 2.37, 32.66], [0.17, 10.97, 32.18], [5.92, 5.24, 52.62], [4.98, 8.01, 52.83], [1.46, 9.13, 51.87], [1.43, 6.88, 51.89], [4.77, 8.0, 51.58], [1.52, 8.0, 51.26], [4.71, 9.11, 50.9], [4.69, 6.88, 50.92], [1.68, 8.0, 49.97], [2.66, 5.25, 49.95], [5.75, 7.99, 48.51], [0.4, 5.21, 48.44], [3.48, 4.12, 47.63], [3.87, 6.32, 47.6], [0.48, 5.21, 47.15], [3.66, 5.21, 46.96], [0.29, 4.12, 46.48], [0.69, 6.31, 46.51], [3.6, 5.21, 45.66], [2.58, 7.97, 45.62], [5.84, 5.23, 44.13], [4.81, 7.99, 44.08], [1.76, 9.07, 43.27], [1.37, 6.88, 43.24], [4.75, 7.98, 42.8], [1.57, 7.98, 42.6], [4.95, 9.07, 42.13], [4.54, 6.88, 42.15], [1.63, 7.99, 41.31], [2.66, 5.22, 41.26], [5.76, 7.97, 39.77], [0.42, 5.21, 39.73], [3.48, 4.12, 38.91], [3.87, 6.32, 38.88], [0.48, 5.21, 38.44], [3.66, 5.21, 38.24], [0.29, 4.12, 37.77], [0.69, 6.31, 37.8], [3.62, 5.21, 36.95], [2.61, 7.97, 36.87], [5.93, 5.25, 35.41], [4.72, 8.13, 34.97], [1.26, 9.08, 34.81], [1.7, 6.96, 34.28], [4.85, 7.84, 33.74], [1.49, 8.17, 33.94], [4.82, 8.78, 32.83], [5.04, 6.64, 33.35], [1.51, 8.54, 32.69], [2.99, 5.35, 32.34]], "relaxed_positions_A": [[4.8, 2.76, 7.65], [4.77, 2.75, 9.58], [0.0, 11.01, 9.7], [1.59, 2.75, 9.7], [3.18, 11.01, 9.7], [0.03, 3.69, 10.17], [1.59, 0.92, 10.1], [3.16, 3.69, 10.16], [4.77, 0.88, 10.16], [6.35, 3.67, 12.17], [1.59, 0.92, 12.17], [3.19, 3.67, 12.17], [4.77, 0.92, 12.17], [1.59, 4.59, 12.77], [3.18, 1.83, 12.77], [4.77, 4.6, 12.77], [0.01, 1.83, 12.77], [1.59, 4.59, 14.74], [3.18, 1.84, 14.74], [4.77, 4.59, 14.74], [6.36, 1.84, 14.74], [0.0, 0.0, 15.39], [4.77, 2.75, 15.39], [3.18, 0.0, 15.39], [1.59, 2.75, 15.39], [0.0, 0.0, 17.33], [4.77, 2.75, 17.33], [3.18, 0.0, 17.33], [1.59, 2.75, 17.33], [1.59, 0.92, 17.98], [6.36, 3.67, 17.98], [4.77, 0.92, 17.98], [3.18, 3.67, 17.98], [1.59, 0.92, 19.93], [6.36, 3.67, 19.93], [4.77, 0.92, 19.93], [3.18, 3.67, 19.93], [3.18, 1.84, 20.58], [1.59, 4.59, 20.58], [0.0, 1.84, 20.58], [4.77, 4.59, 20.58], [3.18, 1.84, 22.53], [1.59, 4.59, 22.53], [0.0, 1.84, 22.53], [4.77, 4.59, 22.53], [4.77, 2.75, 23.18], [0.0, 0.0, 23.18], [1.59, 2.75, 23.18], [3.18, 0.0, 23.18], [4.77, 2.75, 25.12], [0.0, 0.0, 25.12], [1.59, 2.75, 25.12], [3.18, 0.0, 25.12], [0.0, 3.67, 25.77], [1.59, 0.92, 25.77], [3.18, 3.67, 25.77], [4.77, 0.92, 25.77], [6.34, 3.67, 27.71], [1.58, 0.93, 27.72], [3.16, 3.68, 27.72], [4.76, 0.91, 27.71], [1.58, 4.6, 28.38], [3.18, 1.85, 28.3], [4.74, 4.59, 28.38], [6.34, 1.82, 28.4], [1.51, 4.59, 30.33], [3.17, 1.86, 30.3], [4.69, 4.59, 30.32], [6.32, 1.83, 30.32], [4.79, 2.79, 30.84], [3.27, 11.0, 30.59], [1.52, 2.75, 30.74], [1.62, 8.27, 7.65], [1.59, 8.26, 9.58], [3.18, 5.51, 9.7], [4.77, 8.26, 9.7], [6.36, 5.51, 9.7], [3.21, 9.19, 10.17], [4.77, 6.42, 10.1], [6.33, 9.19, 10.16], [1.59, 6.39, 10.16], [3.18, 9.17, 12.17], [4.77, 6.42, 12.17], [0.01, 9.17, 12.17], [1.59, 6.43, 12.17], [4.77, 10.1, 12.77], [6.36, 7.34, 12.77], [1.59, 10.1, 12.77], [3.19, 7.34, 12.77], [4.77, 10.1, 14.74], [6.36, 7.34, 14.74], [1.59, 10.1, 14.74], [3.18, 7.34, 14.74], [3.18, 5.51, 15.39], [1.59, 8.26, 15.39], [6.36, 5.51, 15.39], [4.77, 8.26, 15.39], [3.18, 5.51, 17.33], [1.59, 8.26, 17.33], [6.36, 5.51, 17.33], [4.77, 8.26, 17.33], [4.77, 6.42, 17.98], [3.18, 9.18, 17.98], [1.59, 6.42, 17.98], [6.36, 9.18, 17.98], [4.77, 6.42, 19.93], [3.18, 9.18, 19.93], [1.59, 6.42, 19.93], [6.36, 9.18, 19.93], [0.0, 7.34, 20.58], [4.77, 10.1, 20.58], [3.18, 7.34, 20.58], [1.59, 10.1, 20.58], [0.0, 7.34, 22.53], [4.77, 10.1, 22.53], [3.18, 7.34, 22.53], [1.59, 10.1, 22.53], [1.59, 8.26, 23.18], [3.18, 5.51, 23.18], [4.77, 8.26, 23.18], [6.36, 5.51, 23.18], [1.59, 8.26, 25.12], [3.18, 5.51, 25.12], [4.77, 8.26, 25.12], [6.36, 5.51, 25.12], [3.18, 9.18, 25.77], [4.77, 6.42, 25.77], [0.0, 9.18, 25.77], [1.59, 6.42, 25.77], [3.2, 9.17, 27.71], [4.78, 6.42, 27.72], [0.02, 9.18, 27.71], [1.61, 6.43, 27.73], [4.8, 10.09, 28.37], [0.01, 7.36, 28.32], [1.6, 10.1, 28.36], [3.21, 7.32, 28.43], [4.84, 10.1, 30.31], [6.37, 7.37, 30.33], [1.68, 10.08, 30.28], [3.24, 7.32, 30.37], [1.68, 8.25, 30.76], [6.26, 5.5, 30.6], [4.75, 8.31, 30.87], [5.86, 10.7, 52.61], [4.92, 2.46, 52.82], [1.4, 3.58, 51.86], [1.37, 1.33, 51.87], [4.71, 2.45, 51.57], [1.46, 2.45, 51.24], [4.65, 3.56, 50.89], [4.63, 1.33, 50.91], [1.62, 2.44, 49.96], [2.6, 10.72, 49.93], [5.69, 2.44, 48.49], [0.34, 10.67, 48.42], [3.42, 9.58, 47.61], [3.81, 0.76, 47.58], [0.42, 10.68, 47.14], [3.6, 10.68, 46.94], [0.23, 9.58, 46.47], [0.63, 0.76, 46.5], [3.54, 10.67, 45.65], [2.52, 2.42, 45.61], [5.78, 10.69, 44.12], [4.75, 2.44, 44.07], [1.7, 3.52, 43.25], [1.31, 1.33, 43.22], [4.69, 2.43, 42.79], [1.51, 2.43, 42.58], [4.89, 3.52, 42.11], [4.48, 1.33, 42.13], [1.57, 2.44, 41.29], [2.6, 10.68, 41.25], [5.7, 2.42, 39.76], [0.36, 10.68, 39.72], [3.42, 9.58, 38.9], [3.81, 0.76, 38.87], [0.42, 10.68, 38.42], [3.6, 10.68, 38.22], [0.23, 9.58, 37.75], [0.63, 0.76, 37.78], [3.5, 10.68, 36.94], [2.51, 2.47, 36.81], [5.66, 10.72, 35.49], [4.51, 2.67, 35.0], [1.54, 3.76, 34.43], [1.04, 1.59, 34.65], [4.54, 2.29, 33.77], [1.39, 2.59, 33.92], [4.74, 3.2, 32.84], [4.42, 1.06, 33.44], [1.65, 2.38, 32.67], [0.21, 10.96, 32.16], [5.86, 5.2, 52.61], [4.92, 7.96, 52.82], [1.4, 9.09, 51.86], [1.37, 6.84, 51.87], [4.71, 7.96, 51.57], [1.46, 7.96, 51.24], [4.65, 9.07, 50.89], [4.63, 6.84, 50.91], [1.62, 7.95, 49.96], [2.6, 5.21, 49.93], [5.69, 7.95, 48.49], [0.34, 5.16, 48.42], [3.42, 4.07, 47.61], [3.81, 6.27, 47.58], [0.42, 5.17, 47.14], [3.6, 5.17, 46.94], [0.23, 4.07, 46.47], [0.63, 6.27, 46.5], [3.54, 5.16, 45.65], [2.52, 7.93, 45.61], [5.78, 5.18, 44.12], [4.75, 7.95, 44.07], [1.7, 9.03, 43.25], [1.31, 6.84, 43.22], [4.69, 7.93, 42.79], [1.51, 7.94, 42.58], [4.89, 9.03, 42.11], [4.48, 6.84, 42.13], [1.57, 7.94, 41.29], [2.6, 5.18, 41.25], [5.7, 7.93, 39.76], [0.36, 5.17, 39.72], [3.42, 4.07, 38.9], [3.81, 6.27, 38.87], [0.42, 5.17, 38.42], [3.6, 5.17, 38.22], [0.23, 4.07, 37.75], [0.63, 6.27, 37.78], [3.56, 5.16, 36.94], [2.56, 7.93, 36.82], [5.86, 5.19, 35.36], [4.7, 8.05, 34.98], [1.24, 9.1, 34.77], [1.63, 6.93, 34.38], [4.87, 7.82, 33.73], [1.47, 8.14, 33.95], [4.84, 8.79, 32.87], [5.06, 6.62, 33.3], [1.58, 8.43, 32.7], [2.96, 5.38, 32.31]], "largest_force_eV_per_A": 0.044}, "notes_on_the_results": {"warnings": ["The slab of GaN carries a field, by which its levels are put 0.30 eV lower at the interface than in its middle. The values are less sure for that.", "Alone, the slab of GaN has states deep in its gap, as a face that isn't fully reconstructed does. Its bare levels, the dipole and the work may therefore be far from a real surface's, and so may the line-up where the crystals hardly bond.", "The joined cell has next to no gap in r²SCAN, so the offsets depend on how the states there are filled.", "The joined cell has rearranged, moving an atom of Ba in BaCO₃ by 2.4 Å, and another search could end elsewhere."]}, "run_times": ["structure search with the learned potential PET-MAD and D3 (244 atoms): 712 s on 16 vCPUs (AMD EPYC).", "r²SCAN+rVV10 potentials and edges of a bulk crystal in our DFT code, 2 runs (2 to 20 atoms): 6 s each on 16 vCPUs (AMD EPYC).", "HSE06 band edges of a bulk crystal in our DFT code, 2 runs (2 to 20 atoms): 4 to 8 s each on 16 vCPUs (AMD EPYC).", "r²SCAN+rVV10 relaxation of a slab in our DFT code, 5 runs (100 to 244 atoms): 87 to 1,843 s each on 16 vCPUs (AMD EPYC, Intel Xeon).", "r²SCAN+rVV10 single point of a slab in our DFT code, 5 runs (100 to 244 atoms): 37 to 479 s each on 16 vCPUs (AMD EPYC, Intel Xeon)."]}